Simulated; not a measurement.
{"material": "Cmcm ZrSi(010) on Fdd2 Ag₂O₃(010)", "family": "metals on semiconductors and insulators", "design": {"substrate": "Ag2O3", "film": "ZrSi", "fit": 1}, "method": "One abrupt interface between two stoichiometric slabs in vacuum, at 0 K, with the film strained to the substrate. Indices are on the axes of each space group's standard setting. Each crystal was relaxed beforehand in r²SCAN+rVV10 in VASP. The learned potential PET-MAD ranked its faces and endings, and with D3 chose the arrangement, and but for magnetic metals and some other magnets set the film's thinning and inner displacements and each slab's far face, which DFT holds as they are. r²SCAN+rVV10 in our DFT code (PAW, 480 eV, dipole correction) relaxed up to 6 Å on each side of the interface, and the same atoms of each slab alone, for up to three pairs of endings. The values are those of the pair with the highest work of separation less the cost of its two cuts, which is the potential's less what the bare slabs gain in DFT. Band edges are those of the unstrained bulk crystals in HSE06, plus any spin–orbit shift from r²SCAN in VASP, lined up by the atoms' potentials in each slab's middle, and followed to the interface along any field there.", "check_against_measurements": {"summary": "The barriers were compared with published measurements on 249 pairs, whatever face was measured and with a pair's two barriers related by its measured gap, and were 0.45 eV off for electrons and 0.53 for holes (root mean square), with the largest misses on wide gaps. Their differences between two substrates under one metal beat predicting none, though for electrons only narrowly without the gaps of over 5 eV, but those between two metals on one substrate didn't: they were 0.44 eV off against 0.38, though 70% of those measured at 0.2 eV or more had the right sign. The works were compared with those of 62 pairs, mostly from liquid drops on ceramics or glass and then raised by 28% (the median by which the solid metals' calculated surface energies exceed their liquids' measured surface tensions), and were 0.76 J/m² too high on average, most of all on nitrides, SiC and diamond, and their differences were worse than predicting none (1.04 against 0.54 J/m²). The dipole is unchecked. Where two metals' barriers were calculated to differ by 0.65 eV or more, the measured difference was typically a third of that, so a ranking of metals is the calculation's, and may not hold in real contacts. The 25 electron barriers that were calculated at 0.6 eV or less, with 1.5 eV or more for holes, were 0.5 eV too low on average. About a fifth of the library was added after this comparison: most of its magnets, ordered alloys and semimetals, every crystal of over 24 atoms, and those with Pr, Nd or a noble gas. Eleven electron barriers with those metals, seven of them Cr's, were then 0.77 eV off, or 0.43 without Cr on BN, which was 2.2 eV too low. Three more were stopped unfinished.", "properties": {"electron barrier": {"bar": "missed, with an error in a change of substrate of 0.63 eV, against a bar of 0.40 and 1.31 for predicting no change", "least_change_taken_as_resolved": "0.65 eV"}, "hole barrier": {"bar": "missed, with an error in a change of substrate of 0.80 eV, against a bar of 0.40 and 1.71 for predicting no change", "least_change_taken_as_resolved": "0.8 eV"}}, "failed": {"a barrier's change between two metals on one substrate": "an error of 0.44 eV, against a bar of 0.40 and 0.38 for predicting no change", "work of separation": "an error in a change of 1.04 J/m², against a bar of 0.45 and 0.54 for predicting no change"}}, "known_limit": "Against measurements of liquid metals on crystals with a gap, this method's works of separation did worse than predicting no change. They are those of ideal, clean faces, and can be many times the measured ones, above all on diamond, SiC and nitrides. Our DFT code often warns that a k-mesh, which is shifted off Γ, lacks the crystal's symmetry. For 107 bulk crystals with that warning, the HSE06 gaps were within 0.1 eV of VASP's. Its effect on the slabs is untested.", "warnings": ["Nothing tests how far the two crystals would react in time, or whether this interface could be grown. Other faces, endings or oxygen contents can give very different values."], "caution": "Some of these results are doubtful; see the notes after them.", "substrate": {"formula": "Ag2O3", "space_group": "Fdd2", "lattice_lengths_A": [10.478, 12.9, 3.621], "face": "(010)", "cells_in_the_ending": 1, "outer_planes_before_relaxing": "O, Ag at 0.5 Å, O at 1.1 Å, Ag at 1.7 Å", "on_the_relaxed_bare_face": "each element's outermost atom lies at a depth of 0.0 Å for O and 0.5 Å for Ag", "hse06_gap_eV": 1.7, "r2scan_rvv10_gap_without_spin_orbit_coupling_eV": 0.71, "spin_orbit_coupling_included": true, "bare_ionisation_energy_eV": 7.61, "bare_electron_affinity_eV": 5.91}, "film": {"formula": "ZrSi", "space_group": "Cmcm", "lattice_lengths_A": [3.763, 9.933, 3.751], "face": "(010)", "cells_in_the_ending": 1, "outer_planes_before_relaxing": "Si, Zr at 0.7 Å, Zr at 2.7 Å", "on_the_relaxed_bare_face": "each element's outermost atom lies at a depth of 0.0 Å for Si and 0.5 Å for Zr", "note": "The lattice lengths are the unstrained crystal's, and the bare levels the strained film's.", "bare_work_function_eV": 4.52}, "fit": "4 cells of ZrSi(010) on 3 of Ag₂O₃(010), with [100] along [103], in 56.9 Å² and 153 atoms; the film is strained by +2.2% and −1.4% in the plane and +0.0% along its normal", "values": {"electron_barrier_eV": 0.18, "hole_barrier_eV": 1.52, "work_of_separation_J_per_m2": 8.13, "shortest_distance_across_A": 1.65, "interface_dipole_eV": -1.56}, "standard_errors": {}, "definitions": {"electron_barrier_eV": "The substrate's conduction edge less the Fermi level.", "hole_barrier_eV": "The Fermi level less the substrate's valence edge.", "work_of_separation_J_per_m2": "The energy to part the interface into two relaxed slabs, with the film still strained.", "shortest_distance_across_A": "The shortest distance between an atom of the substrate and one of the film.", "interface_dipole_eV": "How far joining raises the film's levels against the substrate's, from where a common vacuum level puts them."}, "search": ["the learned potential PET-MAD, with D3's dispersion, relaxed 32 placings, and has a work of separation of 8.10 J/m² for this one", "Ag₂O₃ ends, before relaxing and in one cell of its face, in O, Ag at 0.5 Å, O at 1.1 Å, Ag at 1.7 Å", "ZrSi ends, before relaxing and in one cell of its face, in Si, Zr at 0.7 Å, Zr at 2.7 Å"], "other_endings": [], "bonding": "shortest distance across 1.65 Å (Si–O, the film's atom first); contacts within 1.17 times their covalent radii and 0.7 Å of both atoms' shortest: Si–O 10.5 per nm² at 1.65–1.78 Å, Zr–O 22.8 per nm² at 2.03–2.46 Å, Si–Ag 5.3 per nm² at 2.39–2.41 Å", "structure": {"cell_A": [[-5.431, -5.239, 0.0], [5.431, -5.239, 0.0], [0.0, 0.0, 50.4]], "symbols": "O Ag O Ag O O Ag O Ag O O Ag O Ag O O Ag O Ag O O Ag O Ag O O Ag O Ag O O Ag O Ag O O Ag O Ag O O Ag O Ag O O Ag O Ag O O Ag O Ag O O Ag O Ag O O Ag O Ag O O Ag O Ag O O Ag O Ag O O Ag O Ag O O Ag O Ag O O Ag O Ag O O Ag O Ag O O Ag O Ag O O Ag O Ag O Si Zr Zr Si Si Zr Zr Si Si Zr Zr Si Si Zr Zr Si Si Zr Zr Si Si Zr Zr Si Si Zr Zr Si Si Zr Zr Si Si Zr Zr Si Si Zr Zr Si Si Zr Zr Si Si Zr Zr Si", "substrate_atoms": 105, "positions_from_the_learned_potential_A": [[0.8, -2.61, 7.2], [-0.58, -1.3, 7.67], [-0.21, -5.21, 7.95], [0.99, -3.8, 8.76], [-1.24, -2.46, 9.35], [1.39, -5.06, 10.36], [3.62, -6.48, 10.84], [0.55, -2.62, 11.47], [-1.83, -4.02, 12.05], [3.21, -5.42, 12.51], [-1.32, -2.8, 13.61], [2.72, -6.62, 14.07], [1.47, -5.24, 14.67], [-0.9, -3.86, 15.28], [0.49, -2.44, 15.74], [-0.41, -5.06, 16.84], [0.0, -1.24, 17.3], [-1.25, -2.62, 17.9], [0.0, -4.0, 18.5], [5.02, -5.42, 18.96], [0.49, -2.8, 20.06], [-0.9, -1.38, 20.52], [-0.34, -5.24, 21.12], [0.91, -3.86, 21.73], [-1.32, -2.44, 22.19], [1.4, -5.06, 23.29], [3.59, -6.47, 23.75], [0.54, -2.64, 24.39], [-1.8, -4.06, 24.99], [3.08, -5.51, 25.48], [-1.6, -3.23, 26.8], [1.69, -6.88, 26.48], [2.58, -5.48, 29.08], [0.23, -4.28, 27.72], [1.88, -1.9, 30.48], [-1.01, -7.85, 7.2], [-2.39, -6.54, 7.67], [3.41, -5.21, 7.95], [-0.82, -9.04, 8.76], [2.38, -2.46, 9.35], [5.01, -5.06, 10.36], [-3.62, -6.48, 10.84], [-1.26, -7.86, 11.47], [1.79, -4.02, 12.05], [-4.03, -5.42, 12.51], [2.3, -2.8, 13.61], [0.91, -1.38, 14.07], [5.09, -5.24, 14.67], [2.72, -3.86, 15.28], [-1.32, -7.68, 15.74], [3.21, -5.06, 16.84], [-1.81, -6.47, 17.3], [2.37, -2.62, 17.9], [3.63, -4.0, 18.5], [-2.22, -5.42, 18.96], [-1.32, -8.04, 20.06], [-2.71, -6.62, 20.52], [3.28, -5.24, 21.12], [-0.9, -9.09, 21.73], [2.3, -2.44, 22.19], [5.02, -5.06, 23.29], [-3.63, -6.48, 23.74], [-1.24, -7.87, 24.5], [1.8, -4.04, 24.98], [-4.1, -5.53, 25.48], [2.04, -3.24, 26.85], [-0.16, -1.65, 26.41], [-0.21, -0.89, 29.05], [4.02, -4.58, 27.36], [0.82, -8.99, 29.53], [2.61, -7.85, 7.2], [1.23, -6.54, 7.67], [-3.83, -5.21, 7.95], [-2.63, -3.8, 8.76], [0.57, -7.7, 9.35], [-2.23, -5.06, 10.36], [-0.0, -6.48, 10.84], [2.36, -7.86, 11.47], [-0.02, -9.26, 12.05], [-0.41, -5.42, 12.51], [0.49, -8.04, 13.61], [-0.9, -6.62, 14.07], [-2.15, -5.24, 14.67], [0.91, -9.09, 15.28], [2.3, -7.68, 15.74], [-4.03, -5.06, 16.84], [1.81, -6.47, 17.3], [0.56, -7.86, 17.9], [-3.62, -4.0, 18.5], [1.4, -5.42, 18.96], [2.3, -8.04, 20.06], [0.91, -6.62, 20.52], [-3.96, -5.24, 21.12], [-2.71, -3.86, 21.73], [0.49, -7.68, 22.19], [-2.22, -5.06, 23.29], [-0.01, -6.47, 23.79], [2.37, -7.9, 24.39], [0.08, -9.29, 24.96], [-0.49, -5.5, 25.58], [0.45, -8.57, 26.81], [-1.88, -6.95, 26.51], [-1.66, -7.99, 29.25], [-3.29, -4.75, 27.56], [-2.14, -2.81, 29.5], [-0.31, -1.95, 43.2], [2.41, -7.19, 42.69], [-0.3, -1.95, 40.5], [2.41, -7.18, 39.9], [-1.66, -3.26, 38.35], [3.77, -5.87, 37.67], [-1.66, -3.25, 35.59], [3.77, -5.87, 34.92], [-0.32, -1.97, 33.37], [2.42, -7.16, 32.76], [-0.31, -2.32, 30.53], [2.35, -6.81, 30.04], [-3.02, -4.57, 43.2], [-0.3, -9.81, 42.69], [-3.02, -4.57, 40.5], [-0.3, -9.8, 39.9], [-4.38, -5.88, 38.35], [1.05, -8.49, 37.67], [-4.38, -5.87, 35.59], [1.05, -8.49, 34.92], [-3.02, -4.55, 33.4], [-0.33, -9.83, 32.75], [-2.9, -4.48, 30.66], [-0.24, -10.12, 30.12], [2.41, -4.57, 43.2], [-0.3, -4.57, 42.69], [2.41, -4.57, 40.5], [-0.3, -4.56, 39.9], [1.05, -5.88, 38.35], [1.05, -3.26, 37.67], [1.05, -5.87, 35.59], [1.05, -3.26, 34.92], [2.4, -4.53, 33.34], [-0.31, -4.6, 32.73], [2.48, -4.05, 30.5], [-0.22, -4.94, 30.0], [-0.31, -7.19, 43.2], [-3.02, -7.19, 42.69], [-0.3, -7.18, 40.5], [-3.02, -7.18, 39.9], [-1.66, -8.5, 38.35], [-1.66, -5.87, 37.67], [-1.66, -8.49, 35.59], [-1.66, -5.87, 34.92], [-0.31, -7.2, 33.41], [-3.04, -7.14, 32.76], [-0.17, -7.4, 30.69], [-2.52, -6.58, 29.01]], "relaxed_positions_A": [[0.8, -2.61, 7.2], [-0.58, -1.3, 7.67], [-0.21, -5.21, 7.95], [0.99, -3.8, 8.76], [-1.24, -2.46, 9.35], [1.39, -5.06, 10.36], [3.62, -6.48, 10.84], [0.55, -2.62, 11.47], [-1.83, -4.02, 12.05], [3.21, -5.42, 12.51], [-1.32, -2.8, 13.61], [2.72, -6.62, 14.07], [1.47, -5.24, 14.67], [-0.9, -3.86, 15.28], [0.49, -2.44, 15.74], [-0.41, -5.06, 16.84], [0.0, -1.24, 17.3], [-1.25, -2.62, 17.9], [0.0, -4.0, 18.5], [5.02, -5.42, 18.96], [0.49, -2.8, 20.06], [-0.9, -1.38, 20.52], [-0.34, -5.24, 21.12], [0.91, -3.86, 21.73], [-1.32, -2.44, 22.19], [1.4, -5.06, 23.29], [3.61, -6.49, 23.78], [0.55, -2.63, 24.38], [-1.72, -4.09, 25.01], [3.08, -5.5, 25.48], [-1.43, -3.29, 26.85], [2.06, -6.99, 26.83], [3.15, -5.23, 29.4], [0.45, -3.88, 28.03], [1.67, -1.8, 30.96], [-1.01, -7.85, 7.2], [-2.39, -6.54, 7.67], [3.41, -5.21, 7.95], [-0.82, -9.04, 8.76], [2.38, -2.46, 9.35], [5.01, -5.06, 10.36], [-3.62, -6.48, 10.84], [-1.26, -7.86, 11.47], [1.79, -4.02, 12.05], [-4.03, -5.42, 12.51], [2.3, -2.8, 13.61], [0.91, -1.38, 14.07], [5.09, -5.24, 14.67], [2.72, -3.86, 15.28], [-1.32, -7.68, 15.74], [3.21, -5.06, 16.84], [-1.81, -6.47, 17.3], [2.37, -2.62, 17.9], [3.63, -4.0, 18.5], [-2.22, -5.42, 18.96], [-1.32, -8.04, 20.06], [-2.71, -6.62, 20.52], [3.28, -5.24, 21.12], [-0.9, -9.09, 21.73], [2.3, -2.44, 22.19], [5.02, -5.06, 23.29], [-3.61, -6.48, 23.74], [-1.22, -7.87, 24.44], [1.8, -4.04, 24.97], [-4.05, -5.5, 25.45], [2.15, -3.16, 26.79], [-0.09, -1.59, 26.47], [-0.21, -1.18, 29.19], [4.07, -4.5, 27.29], [0.54, -9.22, 29.63], [2.61, -7.85, 7.2], [1.23, -6.54, 7.67], [-3.83, -5.21, 7.95], [-2.63, -3.8, 8.76], [0.57, -7.7, 9.35], [-2.23, -5.06, 10.36], [-0.0, -6.48, 10.84], [2.36, -7.86, 11.47], [-0.02, -9.26, 12.05], [-0.41, -5.42, 12.51], [0.49, -8.04, 13.61], [-0.9, -6.62, 14.07], [-2.15, -5.24, 14.67], [0.91, -9.09, 15.28], [2.3, -7.68, 15.74], [-4.03, -5.06, 16.84], [1.81, -6.47, 17.3], [0.56, -7.86, 17.9], [-3.62, -4.0, 18.5], [1.4, -5.42, 18.96], [2.3, -8.04, 20.06], [0.91, -6.62, 20.52], [-3.96, -5.24, 21.12], [-2.71, -3.86, 21.73], [0.49, -7.68, 22.19], [-2.22, -5.06, 23.29], [0.03, -6.48, 23.77], [2.42, -7.88, 24.55], [0.12, -9.28, 24.92], [-0.38, -5.53, 25.53], [0.49, -8.56, 26.76], [-1.7, -6.97, 26.43], [-1.9, -7.79, 29.47], [-3.4, -4.76, 27.61], [-2.85, -2.37, 30.51], [-0.46, -2.01, 43.33], [2.25, -7.25, 42.82], [-0.46, -2.01, 40.64], [2.25, -7.25, 40.04], [-1.82, -3.32, 38.48], [3.61, -5.94, 37.81], [-1.82, -3.32, 35.73], [3.61, -5.94, 35.06], [-0.5, -2.04, 33.55], [2.29, -7.27, 32.81], [-0.43, -2.36, 30.83], [2.09, -6.56, 29.19], [-3.18, -4.63, 43.33], [-0.46, -9.87, 42.82], [-3.18, -4.63, 40.64], [-0.46, -9.86, 40.04], [-4.54, -5.94, 38.48], [0.89, -8.56, 37.81], [-4.54, -5.94, 35.73], [0.9, -8.56, 35.06], [-3.18, -4.6, 33.48], [-0.51, -9.91, 32.83], [-3.1, -4.67, 30.76], [-0.64, -10.33, 30.07], [2.25, -4.63, 43.33], [-0.46, -4.63, 42.82], [2.25, -4.63, 40.64], [-0.46, -4.63, 40.04], [0.9, -5.94, 38.48], [0.89, -3.32, 37.81], [0.9, -5.94, 35.73], [0.9, -3.32, 35.06], [2.25, -4.62, 33.42], [-0.47, -4.68, 32.87], [2.2, -3.82, 30.66], [-0.34, -4.91, 30.06], [-0.46, -7.25, 43.33], [-3.18, -7.25, 42.82], [-0.46, -7.25, 40.64], [-3.18, -7.25, 40.04], [-1.82, -8.56, 38.48], [-1.82, -5.94, 37.81], [-1.82, -8.56, 35.73], [-1.82, -5.94, 35.06], [-0.44, -7.28, 33.44], [-3.2, -7.18, 32.98], [-0.19, -7.49, 30.64], [-1.9, -6.27, 28.71]], "largest_force_eV_per_A": 0.055}, "notes_on_the_results": {"warnings": ["The slab of Ag₂O₃ carries a field, by which its levels are put 0.26 eV lower at the interface than in its middle. The values are less sure for that.", "The joined cell has rearranged, moving an atom of O in Ag₂O₃ by 3.2 Å and an atom of Si in ZrSi by 2.1 Å, and another search could end elsewhere.", "The crystals have begun to react or mix, and the values include that. These atoms have lost at least half of their shortest bonds to their own crystal, and are bonded to the other: 5 O of Ag₂O₃ (from Ag to Si), 1 O of Ag₂O₃ (from Ag to Zr) and 1 Si of ZrSi (from Zr to O)."]}, "run_times": ["structure search with the learned potential PET-MAD and D3 (153 atoms): 314 s on 16 vCPUs (Intel Xeon).", "r²SCAN+rVV10 potentials and edges of a bulk crystal in our DFT code (10 atoms): 10 s on 16 vCPUs (Intel Xeon).", "HSE06 band edges of a bulk crystal in our DFT code (10 atoms): 29 s on 16 vCPUs (Intel Xeon).", "r²SCAN+rVV10 relaxation of a slab in our DFT code, 3 runs (48 to 153 atoms): 25 to 623 s each on 16 vCPUs (AMD EPYC).", "r²SCAN+rVV10 single point of a slab in our DFT code, 3 runs (48 to 153 atoms): 20 to 330 s each on 16 vCPUs (AMD EPYC, Intel Xeon)."]}